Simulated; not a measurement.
{"formula": "CoPt3Ge4", "space_group": "Pm", "property": "Bader charges", "method": {"name": "r²SCAN, with Bader's analysis of the density", "program": "our DFT code", "known_error": "In our tests on over 100 crystals, our DFT code's and VASP's mean charges of an element differed by 0.01 e in the median, and by about 0.3 e at most, in perchlorates, where our DFT code's match a calculation with all the electrons."}, "notes": ["Sites are numbered by element in the order of the structure's list, and are given only where an element's atoms differ by 0.05 e or more.", "A Bader charge is not an oxidation state: in a salt it's usually smaller, and in an alloy it also counts how the atoms share the space.", "Our own script averages the atoms' charges, and gives any maximum of the density on a bond between two like atoms of a non-metal or metalloid to those atoms.", "Electrons between the atoms, as in an electride, count as an atom's unless the density has a maximum there.", "The values leave out spin–orbit coupling.", "The remaining notes are on the crystal's structure and ground state.", "r²SCAN can give a metal moments that are too large, or that the real one lacks, and can choose the wrong order."], "values": {"mean_charges_e": {"Co": 0.08, "Pt": -0.69, "Ge": 0.5}, "charges_of_unlike_sites_e": {"Pt1": -0.76, "Pt2": -0.71, "Pt3": -0.61, "Ge1": 0.57, "Ge2": 0.51, "Ge3": 0.39, "Ge4": 0.54}, "mean_basin_volumes_Å3": {"Co": 11.8, "Pt": 19.1, "Ge": 13.9}}, "structure": {"cell": {"a": 5.558, "b": 3.651, "c": 6.143, "beta": 90.07}, "sites": [["Co", "1a", 0, 0, 0], ["Pt", "1a", 0.4971, 0, 0.0944], ["Pt", "1b", -0.0006, 0.5, 0.6107], ["Pt", "1b", 0.4961, 0.5, 0.4895], ["Ge", "1a", 0.3053, 0, 0.72], ["Ge", "1a", 0.8231, 0, 0.3712], ["Ge", "1b", 0.1762, 0.5, 0.2001], ["Ge", "1b", 0.7061, 0.5, 0.8968]], "relaxed_in": "r²SCAN", "starting_structure": "a guess, made by putting other elements into another crystal's structure, and relaxing or resizing it with learned potentials"}, "ground_state": {"method": "r²SCAN", "program": "our DFT code", "energy_above_hull_meV_per_atom": 0, "magnetic_order": "antiferromagnetic"}, "run_times": {"this_property": ["Our DFT code, r²SCAN single point with Bader charges (16 atoms, 360 k-points, spin-polarised): 2.1 min on 16 vCPUs (AMD EPYC)."]}}